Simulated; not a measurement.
{"series": "Local modes of N_S–Nb_Mo in bulk 2H-MoS₂, by charge", "what_changes": "the charge", "about": "These values are gathered from the members' own records, and the series may have further members that aren't given here. A pair of members is compared in the methods that have both. The methods disagree on it if two put it in opposite orders, each by more than any stated margin, and it's otherwise too close to tell if one is within that margin. Signs are counted likewise. A percentage is null where the mean size is within the margin. Agreement between methods doesn't show that they're right.", "quantities": [{"quantity": "the harmonic wavenumber of the highest local vibrational mode of the defect's light atoms and their neighbours, in cm⁻¹", "methods_and_checks": ["Plane-wave PAW DFT in VASP, by finite displacements, in cells of 64 to 224 sites. Each method relaxes the defect itself, on one fixed lattice. A mode counts as local only outside the host's phonon bands, so a defect with none may still vibrate faster than one whose mode lies in a gap between them. Another method's value is for the mode that is highest in r²SCAN, though it may not be that method's own highest. It's r²SCAN's value times their ratio, which may be from a smaller cell or fewer k-points. A small v is a vacancy. For modes of heavier atoms, r²SCAN passed a check against 45 measured lines in semiconductors, with none in an oxide. It found no mode for one. Its harmonic values of the rest were 2.0% off on average and 9% at worst, and its changes between defects in one host were 8% off, with the right sign in 269 of the 270 that were over 3%. HSE06 was about 2% off, and PBEsol and RPBE 3 to 4% too low."], "members": [{"member": "-1", "note": "In r²SCAN it lies 26% above the host's phonon bands. The light atom with the largest share is N (87%), which is nearest to Mo at 2.00 Å and Mo at 2.01 Å.", "r²SCAN": 601.0, "HSE06": 612.0, "PBEsol": 587.0, "RPBE": 581.0}, {"member": "0", "note": "In r²SCAN it lies 28% above the host's phonon bands. The light atom with the largest share is N (87%), which is nearest to Mo at 1.99 Å and Mo at 1.99 Å.", "r²SCAN": 610.0, "HSE06": 625.0, "PBEsol": 598.0, "RPBE": 591.0}], "agreement": {"margin": 10.0, "all methods": {"on_each_member's_sign": {"agree": 2, "disagree": 0}, "on_each_pair's_order": {"agree": 0, "disagree": 0, "too_close_to_tell": 1}}, "HSE06 against r²SCAN": {"on_each_member's_sign": {"agree": 2, "disagree": 0}, "on_each_pair's_order": {"agree": 0, "disagree": 0, "too_close_to_tell": 1}, "mean_difference": 13.0, "mean_absolute_difference_as_percent_of_the_mean_size": 2.1, "mean_absolute_difference_in_changes_between_members_as_percent_of_their_mean_size": null}, "PBEsol against r²SCAN": {"on_each_member's_sign": {"agree": 2, "disagree": 0}, "on_each_pair's_order": {"agree": 0, "disagree": 0, "too_close_to_tell": 1}, "mean_difference": -13.0, "mean_absolute_difference_as_percent_of_the_mean_size": 2.1, "mean_absolute_difference_in_changes_between_members_as_percent_of_their_mean_size": null}, "RPBE against r²SCAN": {"on_each_member's_sign": {"agree": 2, "disagree": 0}, "on_each_pair's_order": {"agree": 0, "disagree": 0, "too_close_to_tell": 1}, "mean_difference": -19.5, "mean_absolute_difference_as_percent_of_the_mean_size": 3.2, "mean_absolute_difference_in_changes_between_members_as_percent_of_their_mean_size": null}}}]}